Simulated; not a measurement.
{"material": "Pm-3m LaSn₃(100) on Cmcm MgTi₂O₅(001)", "family": "metals on semiconductors and insulators", "design": {"substrate": "MgTi2O5", "film": "LaSn3", "fit": 1}, "method": "One abrupt interface between two stoichiometric slabs in vacuum, at 0 K, with the film strained to the substrate. Indices are on the axes of each space group's standard setting. Each crystal was relaxed beforehand in r²SCAN+rVV10 in VASP. The learned potential PET-MAD ranked its faces and endings, and with D3 chose the arrangement, and but for magnetic metals and some other magnets set the film's thinning and inner displacements and each slab's far face, which DFT holds as they are. r²SCAN+rVV10 in our DFT code (PAW, 480 eV, dipole correction) relaxed up to 6 Å on each side of the interface, and the same atoms of each slab alone, for up to three pairs of endings. The values are those of the pair with the highest work of separation less the cost of its two cuts, which is the potential's less what the bare slabs gain in DFT. Band edges are those of the unstrained bulk crystals in HSE06, plus any spin–orbit shift from r²SCAN in VASP, lined up by the atoms' potentials in each slab's middle, and followed to the interface along any field there.", "check_against_measurements": {"summary": "The barriers were compared with published measurements on 249 pairs, whatever face was measured and with a pair's two barriers related by its measured gap, and were 0.45 eV off for electrons and 0.53 for holes (root mean square), with the largest misses on wide gaps. Their differences between two substrates under one metal beat predicting none, though for electrons only narrowly without the gaps of over 5 eV, but those between two metals on one substrate didn't: they were 0.44 eV off against 0.38, though 70% of those measured at 0.2 eV or more had the right sign. The works were compared with those of 62 pairs, mostly from liquid drops on ceramics or glass and then raised by 28% (the median by which the solid metals' calculated surface energies exceed their liquids' measured surface tensions), and were 0.76 J/m² too high on average, most of all on nitrides, SiC and diamond, and their differences were worse than predicting none (1.04 against 0.54 J/m²). The dipole is unchecked. Where two metals' barriers were calculated to differ by 0.65 eV or more, the measured difference was typically a third of that, so a ranking of metals is the calculation's, and may not hold in real contacts. The 25 electron barriers that were calculated at 0.6 eV or less, with 1.5 eV or more for holes, were 0.5 eV too low on average. About a fifth of the library was added after this comparison: most of its magnets, ordered alloys and semimetals, every crystal of over 24 atoms, and those with Pr, Nd or a noble gas. Eleven electron barriers with those metals, seven of them Cr's, were then 0.77 eV off, or 0.43 without Cr on BN, which was 2.2 eV too low. Three more were stopped unfinished.", "properties": {"electron barrier": {"bar": "missed, with an error in a change of substrate of 0.63 eV, against a bar of 0.40 and 1.31 for predicting no change", "least_change_taken_as_resolved": "0.65 eV"}, "hole barrier": {"bar": "missed, with an error in a change of substrate of 0.80 eV, against a bar of 0.40 and 1.71 for predicting no change", "least_change_taken_as_resolved": "0.8 eV"}}, "failed": {"a barrier's change between two metals on one substrate": "an error of 0.44 eV, against a bar of 0.40 and 0.38 for predicting no change", "work of separation": "an error in a change of 1.04 J/m², against a bar of 0.45 and 0.54 for predicting no change"}}, "known_limit": "Against measurements of liquid metals on crystals with a gap, this method's works of separation did worse than predicting no change. They are those of ideal, clean faces, and can be many times the measured ones, above all on diamond, SiC and nitrides. Our DFT code often warns that a k-mesh, which is shifted off Γ, lacks the crystal's symmetry. For 107 bulk crystals with that warning, the HSE06 gaps were within 0.1 eV of VASP's. Its effect on the slabs is untested.", "warnings": ["Nothing tests how far the two crystals would react in time, or whether this interface could be grown. Other faces, endings or oxygen contents can give very different values."], "caution": "Some of these results are doubtful; see the notes after them.", "substrate": {"formula": "MgTi2O5", "space_group": "Cmcm", "lattice_lengths_A": [3.732, 9.705, 9.969], "face": "(001)", "cells_in_the_ending": 1, "outer_planes_before_relaxing": "O, TiO at 0.5 Å, TiO at 1.8 Å, O at 2.3 Å", "on_the_relaxed_bare_face": "each element's outermost atom lies at a depth of 0.0 Å for O, 0.7 Å for Ti and 3.6 Å for Mg", "hse06_gap_eV": 4.45, "r2scan_rvv10_gap_without_spin_orbit_coupling_eV": 3.23, "spin_orbit_coupling_included": false, "bare_ionisation_energy_eV": 8.08, "bare_electron_affinity_eV": 3.63}, "film": {"formula": "LaSn3", "space_group": "Pm-3m", "lattice_lengths_A": [4.781, 4.781, 4.781], "face": "(100)", "cells_in_the_ending": 1, "outer_planes_before_relaxing": "LaSn, Sn₂ at 2.4 Å", "on_the_relaxed_bare_face": "each element's outermost atom lies at a depth of 0.0 Å for Sn and 0.2 Å for La", "note": "The lattice lengths are the unstrained crystal's, and the bare levels the strained film's.", "bare_work_function_eV": 3.36}, "fit": "4 cells of LaSn₃(100) on 5 of MgTi₂O₅(001), with [001] along [010], in 90.5 Å² and 208 atoms; the film is strained by +1.5% and −2.4% in the plane and +0.8% along its normal", "values": {"electron_barrier_eV": 0.52, "hole_barrier_eV": 3.93, "work_of_separation_J_per_m2": 1.31, "shortest_distance_across_A": 2.29, "interface_dipole_eV": -0.79}, "standard_errors": {"electron_barrier_eV": 0.2, "hole_barrier_eV": 0.2, "interface_dipole_eV": 0.2}, "definitions": {"electron_barrier_eV": "The substrate's conduction edge less the Fermi level.", "hole_barrier_eV": "The Fermi level less the substrate's valence edge.", "work_of_separation_J_per_m2": "The energy to part the interface into two relaxed slabs, with the film still strained.", "shortest_distance_across_A": "The shortest distance between an atom of the substrate and one of the film.", "interface_dipole_eV": "How far joining raises the film's levels against the substrate's, from where a common vacuum level puts them.", "standard_errors": "Rough allowances for tied endings, a field in a slab, charge in r²SCAN's bands or a semimetal's gap on the k-mesh. They aren't statistical, and leave out the method's own error."}, "search": ["the learned potential PET-MAD, with D3's dispersion, relaxed 32 placings of 4 pairs of endings, and has a work of separation of 1.37 J/m² for this one", "MgTi₂O₅ ends, before relaxing and in one cell of its face, in O, TiO at 0.5 Å, TiO at 1.8 Å, O at 2.3 Å", "LaSn₃ ends, before relaxing and in one cell of its face, in LaSn, Sn₂ at 2.4 Å"], "other_endings": ["in the same DFT with MgTi₂O₅ ending in MgO, O at 1.4 Å, TiO at 1.8 Å, which ranks 0.38 J/m² behind: electron barrier 0.52 eV, hole barrier 3.93 eV, dipole +1.05 eV and work of separation 0.92 J/m², with a bare ionisation energy of 6.24 eV for MgTi₂O₅ and La–O nearest across (its joined cell's furthest atom, of Sn, moved 0.44 Å; less sure, for charge in r²SCAN's own bands)", "in the same DFT with MgTi₂O₅ ending in MgO, O at 1.4 Å, TiO at 1.8 Å and LaSn₃ ending in Sn₂, LaSn at 2.4 Å, which ranks 0.76 J/m² behind: electron barrier 1.30 eV, hole barrier 3.15 eV, dipole +1.44 eV and work of separation 0.56 J/m², with a bare ionisation energy of 6.24 eV for MgTi₂O₅, a bare work function of 4.54 eV for LaSn₃ and Sn–O nearest across (its joined cell's furthest atom, of Sn, moved 0.61 Å)"], "bonding": "shortest distance across 2.29 Å (La–O, the film's atom first); contacts within 1.17 times their covalent radii and 0.7 Å of both atoms' shortest: La–O 7.7 per nm² at 2.29–2.70 Å, Sn–Ti 5.5 per nm² at 3.12–3.39 Å", "structure": {"cell_A": [[0.0, 9.705, 0.0], [-9.329, 4.853, 0.0], [0.0, 0.0, 46.08]], "symbols": "Mg O O Ti O O Ti O Mg O O Ti O O Ti O Mg O O Ti O O Ti O Mg O O Ti O O Ti O Mg O O Ti O O Ti O Mg O O Ti O O Ti O Mg O O Ti O O Ti O Mg O O Ti O O Ti O Mg O O Ti O O Ti O Mg O O Ti O O Ti O Mg O O Ti O O Ti O Mg O O Ti O O Ti O Mg O O Ti O O Ti O Mg O O Ti O O Ti O Mg O O Ti O O Ti O Mg O O Ti O O Ti O Mg O O Ti O O Ti O Mg O O Ti O O Ti O Mg O O Ti O O Ti O Mg O O Ti O O Ti O Sn Sn La Sn Sn Sn La Sn Sn Sn La Sn Sn Sn La Sn Sn Sn La Sn Sn Sn La Sn Sn Sn La Sn Sn Sn La Sn Sn Sn La Sn Sn Sn La Sn Sn Sn La Sn Sn Sn La Sn", "substrate_atoms": 160, "positions_from_the_learned_potential_A": [[-3.73, 2.02, 6.81], [-5.6, 12.33, 6.68], [-3.73, 10.14, 7.9], [-5.6, 3.54, 8.37], [-3.73, 3.07, 8.53], [-5.6, 11.48, 9.71], [-3.73, 10.97, 9.77], [-5.6, 4.4, 10.22], [-5.6, 2.95, 11.58], [-3.73, 2.12, 11.58], [-5.6, 4.4, 12.94], [-3.73, 11.0, 13.4], [-5.6, 11.51, 13.45], [-3.73, 3.04, 14.69], [-5.6, 3.56, 14.74], [-3.73, 10.16, 15.2], [-3.73, 11.61, 16.56], [-5.6, 12.44, 16.56], [-3.73, 10.16, 17.92], [-5.6, 3.56, 18.39], [-3.73, 3.04, 18.43], [-5.6, 11.51, 19.68], [-3.73, 11.0, 19.72], [-5.6, 4.4, 20.19], [-5.59, 2.96, 21.53], [-3.72, 2.12, 21.6], [-5.61, 4.4, 22.94], [-3.73, 10.94, 23.36], [-5.56, 11.53, 23.48], [-3.77, 3.31, 25.0], [-5.67, 3.54, 24.64], [-3.84, 10.15, 25.15], [-1.87, 6.88, 6.81], [-3.73, 7.48, 6.68], [-1.87, 5.29, 7.9], [-3.73, 8.39, 8.37], [-1.87, 7.93, 8.53], [-3.73, 6.63, 9.71], [-1.86, 6.12, 9.77], [-3.73, 9.25, 10.22], [-3.73, 7.8, 11.58], [-1.87, 6.97, 11.58], [-3.73, 9.25, 12.94], [-1.87, 6.15, 13.4], [-3.73, 6.66, 13.45], [-1.87, 7.9, 14.69], [-3.73, 8.41, 14.74], [-1.87, 5.31, 15.2], [-1.87, 6.76, 16.56], [-3.73, 7.59, 16.56], [-1.87, 5.31, 17.92], [-3.73, 8.41, 18.39], [-1.87, 7.9, 18.43], [-3.73, 6.66, 19.68], [-1.87, 6.15, 19.72], [-3.73, 9.25, 20.19], [-3.73, 7.78, 21.5], [-1.88, 6.94, 21.61], [-3.69, 9.23, 22.87], [-1.85, 6.16, 23.4], [-3.73, 6.57, 23.53], [-1.85, 7.91, 24.51], [-3.72, 8.37, 24.64], [-1.77, 5.3, 25.35], [-0.0, 2.02, 6.81], [-1.86, 2.63, 6.68], [-0.0, 0.44, 7.9], [-1.87, 3.54, 8.37], [-0.0, 3.07, 8.53], [-1.87, 1.78, 9.71], [-9.33, 6.12, 9.77], [-1.87, 4.4, 10.22], [-1.87, 2.95, 11.58], [-9.33, 6.97, 11.58], [-1.87, 4.4, 12.94], [-9.33, 6.15, 13.4], [-1.87, 1.81, 13.45], [-0.0, 3.04, 14.69], [-1.87, 3.56, 14.74], [-0.0, 0.46, 15.2], [-0.0, 1.91, 16.56], [-1.87, 2.74, 16.56], [-0.0, 0.46, 17.92], [-1.87, 3.56, 18.39], [-0.0, 3.04, 18.43], [-1.87, 1.81, 19.68], [-9.33, 6.15, 19.72], [-1.87, 4.4, 20.19], [-1.88, 2.98, 21.55], [-0.02, 2.14, 21.61], [-1.89, 4.37, 23.02], [-0.01, 1.35, 23.42], [-1.9, 1.82, 23.56], [-9.29, 7.96, 24.79], [-1.86, 3.5, 24.74], [-9.22, 5.29, 25.17], [-7.46, 11.73, 6.81], [-9.33, 12.33, 6.68], [-7.46, 10.14, 7.9], [-0.0, 8.39, 8.37], [-7.46, 12.78, 8.53], [-0.0, 6.63, 9.71], [-7.46, 10.97, 9.77], [-9.33, 14.1, 10.22], [0.0, 7.8, 11.58], [-7.46, 11.82, 11.58], [0.0, 9.25, 12.94], [-7.46, 11.0, 13.4], [-0.0, 6.66, 13.45], [-7.46, 12.75, 14.69], [-0.0, 8.41, 14.74], [-7.46, 10.16, 15.2], [-7.46, 11.61, 16.56], [-0.0, 7.59, 16.56], [-7.46, 10.16, 17.92], [-0.0, 8.41, 18.39], [-7.46, 12.75, 18.43], [-0.0, 6.66, 19.68], [-7.46, 11.0, 19.72], [0.0, 9.25, 20.19], [-9.33, 12.64, 21.52], [-7.45, 11.83, 21.59], [-0.05, 9.3, 22.87], [-7.44, 11.04, 23.4], [-9.32, 11.47, 23.41], [-7.51, 12.74, 24.6], [-0.02, 8.4, 24.54], [-7.54, 10.14, 25.21], [-5.6, 6.88, 6.81], [-7.46, 7.48, 6.68], [-5.6, 5.29, 7.9], [-7.46, 8.39, 8.37], [-5.6, 7.93, 8.53], [-7.46, 6.63, 9.71], [-5.6, 6.12, 9.77], [-7.46, 9.25, 10.22], [-7.46, 7.8, 11.58], [-5.6, 6.97, 11.58], [-7.46, 9.25, 12.94], [-5.6, 6.15, 13.4], [-7.46, 6.66, 13.45], [-5.6, 7.9, 14.69], [-7.46, 8.41, 14.74], [-5.6, 5.31, 15.2], [-5.6, 6.76, 16.56], [-7.46, 7.59, 16.56], [-5.6, 5.31, 17.92], [-7.46, 8.41, 18.39], [-5.6, 7.9, 18.43], [-7.46, 6.66, 19.68], [-5.6, 6.15, 19.72], [-7.46, 9.25, 20.19], [-7.46, 7.8, 21.53], [-5.59, 6.96, 21.6], [-7.39, 9.26, 22.91], [-5.61, 6.17, 23.43], [-7.48, 6.67, 23.43], [-5.57, 7.9, 24.61], [-7.41, 8.39, 24.6], [-5.66, 5.31, 25.24], [-8.84, 12.81, 39.39], [-1.84, 5.48, 39.4], [-8.84, 10.38, 36.73], [-1.84, 7.95, 37.27], [-8.84, 12.8, 34.47], [-1.84, 5.52, 34.47], [-8.84, 10.37, 32.06], [-1.84, 7.95, 32.06], [-8.83, 12.7, 29.68], [-1.87, 5.6, 29.61], [-9.13, 10.28, 26.9], [-1.9, 8.01, 27.31], [-8.84, 7.96, 39.39], [-1.84, 10.33, 39.4], [-8.84, 5.52, 36.73], [-1.84, 3.09, 37.27], [-8.84, 7.95, 34.47], [-1.84, 10.37, 34.47], [-8.84, 5.52, 32.06], [-1.84, 3.09, 32.06], [-8.82, 8.01, 29.7], [-1.84, 10.23, 29.72], [-8.81, 5.52, 27.41], [-1.8, 2.94, 27.79], [-4.17, 3.11, 39.39], [-6.5, 10.33, 39.4], [-4.18, 10.38, 36.73], [-6.51, 12.8, 37.27], [-4.18, 3.09, 34.47], [-6.51, 10.37, 34.47], [-4.18, 10.37, 32.06], [-6.51, 12.8, 32.06], [-4.17, 3.18, 29.7], [-6.62, 10.36, 29.62], [-4.18, 10.43, 27.41], [-6.49, 12.76, 27.66], [-4.17, 7.96, 39.39], [-6.5, 5.48, 39.4], [-4.18, 5.52, 36.73], [-6.51, 7.95, 37.27], [-4.18, 7.95, 34.47], [-6.51, 5.52, 34.47], [-4.18, 5.52, 32.06], [-6.51, 7.95, 32.06], [-4.18, 7.86, 29.66], [-6.37, 5.52, 29.6], [-3.88, 5.3, 26.75], [-6.54, 7.93, 27.62]], "relaxed_positions_A": [[-3.73, 2.02, 6.81], [-5.6, 12.33, 6.68], [-3.73, 10.14, 7.9], [-5.6, 3.54, 8.37], [-3.73, 3.07, 8.53], [-5.6, 11.48, 9.71], [-3.73, 10.97, 9.77], [-5.6, 4.4, 10.22], [-5.6, 2.95, 11.58], [-3.73, 2.12, 11.58], [-5.6, 4.4, 12.94], [-3.73, 11.0, 13.4], [-5.6, 11.51, 13.45], [-3.73, 3.04, 14.69], [-5.6, 3.56, 14.74], [-3.73, 10.16, 15.2], [-3.73, 11.61, 16.56], [-5.6, 12.44, 16.56], [-3.73, 10.16, 17.92], [-5.6, 3.56, 18.39], [-3.73, 3.04, 18.43], [-5.6, 11.51, 19.68], [-3.73, 11.0, 19.72], [-5.6, 4.4, 20.19], [-5.58, 2.94, 21.53], [-3.72, 2.11, 21.57], [-5.59, 4.39, 22.92], [-3.73, 10.95, 23.38], [-5.56, 11.52, 23.45], [-3.78, 3.28, 24.99], [-5.65, 3.54, 24.6], [-3.86, 10.14, 25.16], [-1.87, 6.88, 6.81], [-3.73, 7.48, 6.68], [-1.87, 5.29, 7.9], [-3.73, 8.39, 8.37], [-1.87, 7.93, 8.53], [-3.73, 6.63, 9.71], [-1.86, 6.12, 9.77], [-3.73, 9.25, 10.22], [-3.73, 7.8, 11.58], [-1.87, 6.97, 11.58], [-3.73, 9.25, 12.94], [-1.87, 6.15, 13.4], [-3.73, 6.66, 13.45], [-1.87, 7.9, 14.69], [-3.73, 8.41, 14.74], [-1.87, 5.31, 15.2], [-1.87, 6.76, 16.56], [-3.73, 7.59, 16.56], [-1.87, 5.31, 17.92], [-3.73, 8.41, 18.39], [-1.87, 7.9, 18.43], [-3.73, 6.66, 19.68], [-1.87, 6.15, 19.72], [-3.73, 9.25, 20.19], [-3.72, 7.76, 21.49], [-1.88, 6.92, 21.58], [-3.68, 9.24, 22.84], [-1.85, 6.13, 23.42], [-3.73, 6.58, 23.51], [-1.85, 7.92, 24.51], [-3.72, 8.37, 24.56], [-1.74, 5.3, 25.32], [-0.0, 2.02, 6.81], [-1.86, 2.63, 6.68], [-0.0, 0.44, 7.9], [-1.87, 3.54, 8.37], [-0.0, 3.07, 8.53], [-1.87, 1.78, 9.71], [-9.33, 6.12, 9.77], [-1.87, 4.4, 10.22], [-1.87, 2.95, 11.58], [-9.33, 6.97, 11.58], [-1.87, 4.4, 12.94], [-9.33, 6.15, 13.4], [-1.87, 1.81, 13.45], [0.0, 3.04, 14.69], [-1.87, 3.56, 14.74], [0.0, 0.46, 15.2], [0.0, 1.91, 16.56], [-1.87, 2.74, 16.56], [0.0, 0.46, 17.92], [-1.87, 3.56, 18.39], [0.0, 3.04, 18.43], [-1.87, 1.81, 19.68], [-9.33, 6.15, 19.72], [-1.87, 4.4, 20.19], [-1.88, 2.97, 21.55], [-0.03, 2.13, 21.59], [-1.9, 4.35, 23.01], [-0.01, 1.35, 23.43], [-1.91, 1.81, 23.56], [-9.28, 7.92, 24.76], [-1.86, 3.5, 24.75], [-9.2, 5.25, 25.17], [-7.46, 11.73, 6.81], [-9.33, 12.33, 6.68], [-7.46, 10.14, 7.9], [-0.0, 8.39, 8.37], [-7.46, 12.78, 8.53], [-0.0, 6.63, 9.71], [-7.46, 10.97, 9.77], [-9.33, 14.1, 10.22], [0.0, 7.8, 11.58], [-7.46, 11.82, 11.58], [0.0, 9.25, 12.94], [-7.46, 11.0, 13.4], [0.0, 6.66, 13.45], [-7.46, 12.75, 14.69], [0.0, 8.41, 14.74], [-7.46, 10.16, 15.2], [-7.46, 11.61, 16.56], [0.0, 7.59, 16.56], [-7.46, 10.16, 17.92], [0.0, 8.41, 18.39], [-7.46, 12.75, 18.43], [0.0, 6.66, 19.68], [-7.46, 11.0, 19.72], [0.0, 9.25, 20.19], [-9.34, 12.62, 21.5], [-7.45, 11.82, 21.57], [-0.06, 9.3, 22.84], [-7.44, 11.03, 23.4], [-9.32, 11.47, 23.38], [-7.51, 12.72, 24.61], [-0.0, 8.4, 24.47], [-7.56, 10.11, 25.2], [-5.6, 6.88, 6.81], [-7.46, 7.48, 6.68], [-5.6, 5.29, 7.9], [-7.46, 8.39, 8.37], [-5.6, 7.93, 8.53], [-7.46, 6.63, 9.71], [-5.6, 6.12, 9.77], [-7.46, 9.25, 10.22], [-7.46, 7.8, 11.58], [-5.6, 6.97, 11.58], [-7.46, 9.25, 12.94], [-5.6, 6.15, 13.4], [-7.46, 6.66, 13.45], [-5.6, 7.9, 14.69], [-7.46, 8.41, 14.74], [-5.6, 5.31, 15.2], [-5.6, 6.76, 16.56], [-7.46, 7.59, 16.56], [-5.6, 5.31, 17.92], [-7.46, 8.41, 18.39], [-5.6, 7.9, 18.43], [-7.46, 6.66, 19.68], [-5.6, 6.15, 19.72], [-7.46, 9.25, 20.19], [-7.46, 7.78, 21.52], [-5.58, 6.95, 21.58], [-7.38, 9.26, 22.89], [-5.61, 6.17, 23.42], [-7.48, 6.66, 23.4], [-5.57, 7.9, 24.6], [-7.43, 8.38, 24.55], [-5.67, 5.29, 25.22], [-8.83, 12.74, 39.49], [-1.83, 5.4, 39.5], [-8.84, 10.3, 36.83], [-1.84, 7.87, 37.37], [-8.83, 12.72, 34.57], [-1.84, 5.44, 34.57], [-8.83, 10.3, 32.16], [-1.84, 7.87, 32.16], [-8.88, 12.65, 29.75], [-1.87, 5.59, 29.65], [-9.05, 10.3, 26.97], [-1.91, 7.93, 27.22], [-8.83, 7.88, 39.49], [-1.83, 10.26, 39.5], [-8.84, 5.45, 36.83], [-1.84, 3.02, 37.37], [-8.83, 7.87, 34.57], [-1.84, 10.3, 34.57], [-8.83, 5.44, 32.16], [-1.84, 3.02, 32.16], [-8.82, 7.91, 29.74], [-1.85, 10.12, 29.8], [-8.87, 5.39, 27.43], [-1.79, 2.93, 27.82], [-4.17, 3.03, 39.49], [-6.5, 10.26, 39.5], [-4.17, 10.3, 36.83], [-6.5, 12.72, 37.37], [-4.17, 3.02, 34.57], [-6.5, 10.3, 34.57], [-4.17, 10.3, 32.16], [-6.5, 12.72, 32.16], [-4.11, 3.09, 29.73], [-6.59, 10.27, 29.66], [-4.15, 10.31, 27.42], [-6.48, 12.72, 27.72], [-4.17, 7.88, 39.49], [-6.5, 5.4, 39.5], [-4.17, 5.45, 36.83], [-6.5, 7.87, 37.37], [-4.17, 7.87, 34.57], [-6.5, 5.44, 34.57], [-4.17, 5.44, 32.16], [-6.5, 7.87, 32.16], [-4.15, 7.82, 29.72], [-6.39, 5.44, 29.64], [-3.92, 5.3, 26.77], [-6.52, 7.83, 27.66]], "largest_force_eV_per_A": 0.058}, "notes_on_the_results": {"warnings": ["The Fermi level has reached r²SCAN's own conduction band, whose carriers hold it back, so the barriers are less sure. The edges are read just behind the relaxed atoms."]}, "run_times": ["structure search with the learned potential PET-MAD and D3 (208 atoms): 678 s on 16 vCPUs (AMD EPYC).", "r²SCAN+rVV10 potentials and edges of a bulk crystal in our DFT code (16 atoms): 15 s on 16 vCPUs (Intel Xeon).", "HSE06 band edges of a bulk crystal in our DFT code (16 atoms): 21 s on 16 vCPUs (Intel Xeon).", "r²SCAN+rVV10 relaxation of a slab in our DFT code, 7 runs (48 to 208 atoms): 114 to 1,612 s each on 16 vCPUs (Intel Xeon).", "r²SCAN+rVV10 single point of a slab in our DFT code, 3 runs (208 atoms): 317 to 475 s each on 60 vCPUs (Intel Xeon).", "r²SCAN+rVV10 single point of a slab in our DFT code, 4 runs (48 to 160 atoms): 93 to 611 s each on 16 vCPUs (Intel Xeon)."]}